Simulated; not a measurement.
{"film": "amorphous Ga–Zn oxide (Ga:Zn = 1:1)", "defect": "one H in an oxygen vacancy", "series": "Single H atoms in oxygen vacancies in amorphous Ga–Zn oxide (Ga:Zn = 1:1), from site to site", "method": "Plane-wave PAW DFT in our DFT code, at the one k-point (¼, ¼, ¼) and at the film's own fixed lattice. r²SCAN found the structures, with the middle of a smooth cutoff at 330 eV in the searches and then at 540 eV. HSE06, DD-PBE0 and HISS are single points at those structures, at 510 eV. DD-PBE0 has 1/ε∞ = 0.306 of exact exchange, by the film's calculated ε∞, and HISS is a double range-separated hybrid. An even number of electrons was relaxed without spin, and then tested for a lower magnetic state in r²SCAN, but in the hybrids only at saddles with a narrow gap. \"HSE06, relaxed\" is no single point, but has each structure converged again in HSE06. At each charge DFT relaxed starting structures about the site, and for a full shell that stayed there a learned potential proposed more. The lowest form at the site was taken, which needn't be the lowest in the cell. Where hops were searched, it then settled, step by step, into any lower minimum that it reaches with its electrons kept, either over less than 0.2 eV or, if that minimum is no hop away, by a way no higher than its lowest hop. Values are for the settled form unless they say otherwise. Only forms with the H on metal were searched, and a hydroxyl beside trapped electrons may lie lower. Further electrons count as the defect's if a metal within 4.2 Å of the H has a good share of them, so their trap may be a new bond beside it. Some starts at −1 moved metals or an O by 1 to 3 Å to make room for one, and how fast such a form arises is unknown. The learned potential followed up only the first round of those starts, and only where that gave a new or lower form. A hop moves an O or H by over 1.5 Å to another site, or changes what an H is bonded to. It keeps any trapped electrons at every minimum and saddle on its way, and in r²SCAN has a barrier back of at least 0.15 eV. Its barrier is r²SCAN's highest saddle over the start, with no zero-point energy or correction for images. Where it has several, those within 0.1 eV of that one were tested too, and some lower ones, as where its prefactor is large. Its rate adds the waiting time over any of them that lengthens the wait by a quarter or more in some method. An untested one may still be the slowest. A rate is along that one way, and counts no time in any minimum but the start. A hop's end may fall further. A single hop may be undone, so these aren't the activation energies of diffusion. Climbing-image nudged elastic bands (NEBs) ran towards the likeliest neighbouring minima. A saddle was sought at each hump, and any that converged was relaxed down both sides, until saddles, or NEBs with no hump, joined the two ends, or a few rounds had run. The lowest hops found are given, with each sort of end in turn. Rates are from harmonic transition-state theory with quantum modes and no thermal expansion, times Skodje and Truhlar's tunnelling factor for a parabolic barrier. A prefactor is one saddle's rate divided by exp(−barrier/kT), so it includes the zero-point energy, which the barrier leaves out. Every method's rate has r²SCAN's prefactor, in which any other mode within 15 cm⁻¹ of zero counts as 15. The modes are the whole cell's, at the lower cutoff. Structures and charges are r²SCAN's. In, Ga and Zn count as bonded to O within 2.65, 2.35 and 2.5 Å, and to H within 2.45, 2.2 and 2.25. A bond to O is broken or made if it passes that by 0.15 Å on both sides. Coordinates are in Å from the O, the vacant site, the H or the middle of two H.", "film's_making": "The film is modelled by 8 cubic, periodic and stoichiometric cells of 162 atoms, with no surface and no hydrogen of their own. A learned potential cooled each from a melt, at 10 K/ps from 1,900 to 700 K, at no pressure. r²SCAN relaxed the cells to zero pressure, though a cube keeps a shear stress of about 1 GPa, and aged them: it put a vacancy (neutral, and +2) or a proton at each O, or a hydride beside each metal atom, relaxed, undid that and relaxed again, and kept any form that was over 0.04 eV lower with no O–O or metal–metal bond. A wider search can still find lower ones. A sputtered or ALD film isn't made so, and its structure may differ.", "known_errors": "At 34 sites r²SCAN's search was repeated with twice the effort and another seed. Of their 50 lowest barriers, 37 stayed within 0.05 eV. The rest moved by a median of 24%, and three several-fold, mostly as the defect began in another form. At the full cutoff and with opposite finite differences, 12 hops' r²SCAN prefactors moved by 0.08 of a decade (root mean square; 20%), but the harmonic approximation itself wasn't tested. Converged again in cells eight times as large, in r²SCAN at the lower cutoff, 61 barriers moved by 0.10 eV (root mean square; 12% of their mean), and most where the defect rearranges the film widely. Nine more had saddles whose filled level lay over r²SCAN's conduction edge or within 0.3 eV of it, and at least four of those ionised. Even with their electrons kept at the defect, the nine fell by 25% on average (17% in HSE06 at those structures), and two by over 75%. At the same structures, 31 r²SCAN barriers differed in VASP by 0.05 eV (root mean square; 6%). Against the RPA at the same structures, 36 barriers of defects with H were on average 12% lower in r²SCAN, and 7 to 8% in HSE06 and DD-PBE0, while HISS's scattered by 12%. For 24 of bare vacancies, the root mean square difference was 5% in HSE06 and DD-PBE0, 10% in r²SCAN and 14% in HISS.", "lab_check": "We found no measured barrier or rate that is known to be this defect's, so these values are unchecked. Models of films' anneals and transistors' drift that were built on like calculations have missed their tests against measurements.", "cell": {"atoms": "Ga36 Zn36 O90", "side_Å": 12.53, "film's_density_g/cm³": 5.17}, "site": "cell 2, site 102 (Ga3), an O that was chosen at random, apart from its cell's others", "charges": [{"charge": "+1", "start": {"vacant_O_site_in_the_perfect_film": {"its_metals_(and_how_many_O_each_has)": "Ga at 1.85 Å (4 O), Ga at 1.86 Å (4 O), Ga at 1.87 Å (4 O)", "Bader_charge_e": -1.34, "electron's_potential_energy_over_the_mean_at_O_eV": -0.48}, "hydrogen_is": "H on metal", "hydrogen": [{"nearest_O_Å": 2.599, "its_metals": "Ga at 1.67 Å (3 O), Ga at 1.73 Å (3 O)", "Bader_charge_e": -0.46}]}, "search": "36 relaxations at neighbouring places, 32 NEBs and 40 saddles", "hops": [{"hop": "from H on metal to a hydroxyl", "saddles_on_the_way": 1, "H_moves_Å": [2.18], "film's_change": {"furthest_move": "O by 0.98 Å", "move_over_0.5_Å": "2 O", "bonds_broken": "1 Ga–O", "bonds_made": "1 Ga–O"}, "saddle": {"its_unstable_mode_moves_most": "H", "hydrogen": [{"nearest_O_Å": 1.498, "its_metals": "Ga at 1.79 Å (3 O), Ga at 1.98 Å (3 O)", "Bader_charge_e": -0.09}], "atoms_within_3.5_Å_of_the_moving_H_xyz": "H 0.00 0.00 0.00; O -1.39 0.43 0.35; Ga 1.05 1.05 -0.99; Ga 1.51 -1.27 -0.16; Ga -0.92 0.85 2.07; O -0.29 2.33 -1.25; Zn -2.18 1.34 -1.12; O 1.08 0.07 -2.58; O 1.29 -2.09 1.43; O 0.80 -2.42 -1.44; O 0.33 2.23 1.97; O -1.40 -2.67 0.48; O -0.44 -0.63 3.03; O 2.46 2.04 -0.44; Ga -0.03 -1.53 -3.00; O 2.62 0.18 2.30; Zn -1.46 -2.15 2.34", "imaginary_wavenumber_cm⁻¹": 1094}, "end": {"hydrogen_is": "a hydroxyl", "hydrogen": [{"nearest_O_Å": 0.979, "next_O_Å": 1.97, "between_those_O_Å": 2.92, "nearest_O's_metals": "Ga at 1.90 Å (4 O), Zn at 1.97 Å (4 O)", "Bader_charge_e": 0.61}], "trapped_electrons": {"of_the_highest_filled_level": "Ga with 3 O has 20% (and gains 0.65 e), Ga with 3 O has 18% (and gains 0.56 e)", "closest_of_those_metals": "Ga–Ga at 2.34 Å, against 2.88 in the perfect film"}}, "end_over_the_start_eV": {"r²SCAN": 0.15, "HSE06": 0.12, "DD-PBE0": 0.19, "HISS": 0.31, "HSE06, relaxed": 0.12}, "barrier_eV": {"r²SCAN": 1.26, "HSE06": 1.35, "DD-PBE0": 1.47, "HISS": 1.67, "HSE06, relaxed": 1.35}, "barrier's_range_across_methods": {"eV": 0.41, "percent_of_their_mean": 29}, "zero-point_change_eV": -0.13, "rates": {"100 °C": {"prefactor_THz": 3400.0, "log10_of_the_rate_per_second": {"r²SCAN": -1.5, "HSE06": -2.7, "DD-PBE0": -4.3, "HISS": -7.1, "HSE06, relaxed": -2.7}, "range_in_decades": 5.6, "H's_rate_over_D's": 3.2}, "250 °C": {"prefactor_THz": 1100.0, "log10_of_the_rate_per_second": {"r²SCAN": 2.9, "HSE06": 2.0, "DD-PBE0": 0.9, "HISS": -1.1, "HSE06, relaxed": 2.0}, "range_in_decades": 4.0, "H's_rate_over_D's": 2.1}, "400 °C": {"prefactor_THz": 660.0, "log10_of_the_rate_per_second": {"r²SCAN": 5.4, "HSE06": 4.7, "DD-PBE0": 3.8, "HISS": 2.3, "HSE06, relaxed": 4.7}, "range_in_decades": 3.1, "H's_rate_over_D's": 1.8}}}, {"hop": "from H on metal to a hydroxyl", "saddles_on_the_way": 1, "H_moves_Å": [1.79], "film's_change": {"furthest_move": "Zn by 0.33 Å"}, "saddle": {"its_unstable_mode_moves_most": "H", "hydrogen": [{"nearest_O_Å": 1.442, "next_O_Å": 2.44, "between_those_O_Å": 2.66, "nearest_O's_metals": "Ga at 1.95 Å (5 O), Zn at 2.02 Å (5 O), Zn at 2.06 Å (4 O)", "its_metals": "Ga at 1.84 Å (3 O), Ga at 1.91 Å (3 O)", "Bader_charge_e": -0.04}], "atoms_within_3.5_Å_of_the_moving_H_xyz": "H 0.00 0.00 0.00; O 0.85 -0.01 1.17; Ga 0.05 -1.55 -0.99; Ga -0.44 0.84 -1.65; Zn 1.00 1.95 0.69; O -0.30 -2.34 0.61; Ga -0.25 -1.28 2.17; O 0.91 2.01 -1.25; O 1.85 -1.25 -1.28; O -1.23 2.12 1.25; Zn 2.69 -0.53 0.44; O -2.05 -0.79 2.08; Ga -2.56 0.84 1.45; O -0.49 -0.13 -3.29; O -1.82 2.08 -1.96; O 3.03 1.50 0.54", "imaginary_wavenumber_cm⁻¹": 1210}, "end": {"hydrogen_is": "a hydroxyl", "hydrogen": [{"nearest_O_Å": 0.983, "next_O_Å": 2.41, "between_those_O_Å": 2.67, "nearest_O's_metals": "Ga at 2.04 Å (5 O), Zn at 2.11 Å (4 O), Zn at 2.21 Å (5 O), Zn at 2.49 Å (4 O)", "Bader_charge_e": 0.51}], "trapped_electrons": {"of_the_highest_filled_level": "Ga with 3 O has 19% (and gains 0.68 e), Ga with 3 O has 15% (and gains 0.53 e)", "closest_of_those_metals": "Ga–Ga at 2.38 Å, against 2.88 in the perfect film"}}, "end_over_the_start_eV": {"r²SCAN": 0.52, "HSE06": 0.47, "DD-PBE0": 0.52, "HISS": 0.6, "HSE06, relaxed": 0.47}, "barrier_eV": {"r²SCAN": 1.27, "HSE06": 1.33, "DD-PBE0": 1.4, "HISS": 1.53, "HSE06, relaxed": 1.33}, "barrier's_range_across_methods": {"eV": 0.26, "percent_of_their_mean": 19}, "zero-point_change_eV": -0.08, "rates": {"100 °C": {"prefactor_THz": 640.0, "log10_of_the_rate_per_second": {"r²SCAN": -2.4, "HSE06": -3.1, "DD-PBE0": -4.1, "HISS": -5.9, "HSE06, relaxed": -3.1}, "range_in_decades": 3.5, "H's_rate_over_D's": 3.6}, "250 °C": {"prefactor_THz": 220.0, "log10_of_the_rate_per_second": {"r²SCAN": 2.1, "HSE06": 1.6, "DD-PBE0": 0.9, "HISS": -0.4, "HSE06, relaxed": 1.5}, "range_in_decades": 2.5, "H's_rate_over_D's": 2.2}, "400 °C": {"prefactor_THz": 140.0, "log10_of_the_rate_per_second": {"r²SCAN": 4.6, "HSE06": 4.2, "DD-PBE0": 3.7, "HISS": 2.7, "HSE06, relaxed": 4.2}, "range_in_decades": 1.9, "H's_rate_over_D's": 1.8}}}, {"hop": "H moves among the metals", "saddles_on_the_way": 1, "H_moves_Å": [3.52], "film's_change": {"furthest_move": "O by 1.23 Å", "move_over_0.5_Å": "3 O, 1 Ga and 1 Zn", "bonds_broken": "1 Ga–O and 1 Zn–O", "bonds_made": "2 Ga–O"}, "saddle": {"its_unstable_mode_moves_most": "H", "hydrogen": [{"nearest_O_Å": 2.224, "its_metals": "Ga at 1.69 Å (3 O), Ga at 1.84 Å (5 O), Ga at 2.08 Å (4 O)", "Bader_charge_e": -0.48}], "atoms_within_3.5_Å_of_the_moving_H_xyz": "H 0.00 0.00 0.00; Ga -0.53 -0.59 1.49; Ga -0.10 0.79 -1.65; Ga 1.84 -0.97 0.11; O 1.28 -0.35 1.79; O -1.76 1.18 -0.75; O 1.72 0.04 -1.55; O -1.78 -1.51 0.35; O -1.11 -1.14 -2.15; O 0.80 2.41 -1.20; O 1.08 -2.71 -0.21; Ga -2.66 -0.48 -1.11; Ga -1.22 2.68 0.18; O -0.09 2.57 1.54; Zn -0.59 -2.86 -1.43; Zn 2.75 1.78 -1.18"}, "end": {"hydrogen_is": "H on metal", "hydrogen": [{"nearest_O_Å": 2.299, "its_metals": "Ga at 1.54 Å (3 O)", "Bader_charge_e": -0.42}]}, "end_over_the_start_eV": {"r²SCAN": 1.86, "HSE06": 1.89, "DD-PBE0": 1.94, "HISS": 2.06, "HSE06, relaxed": 1.89}, "barrier_eV": {"r²SCAN": 2.87, "HSE06": 2.97, "DD-PBE0": 3.08, "HISS": 3.43, "HSE06, relaxed": 2.97}, "barrier's_range_across_methods": {"eV": 0.56, "percent_of_their_mean": 18}, "notes": ["It has no rates, as the start or the saddle has another imaginary mode, or the saddle none."]}]}], "note_on_the_runs": "A run of rough relaxations has up to four, with the time of all and the steps of the longest.", "run_times": ["rough r²SCAN relaxations of a search, in our DFT code, 9 runs (162 atoms): 471 to 1,353 s each on 4 vCPUs (AMD EPYC, Intel Xeon).", "rough r²SCAN bands, with their saddles and descents, in our DFT code, 32 runs (162 atoms): 342 to 5,931 s each on 4 vCPUs (AMD EPYC, Intel Xeon).", "r²SCAN saddle search and single point, in our DFT code, 3 runs (162 atoms): 351 to 556 s each on 8 vCPUs (Intel Xeon).", "single points in HSE06, DD-PBE0, HISS, with the search for lower states, in our DFT code, 6 runs (162 atoms): 38 to 51 s each on one H100.", "HSE06 saddle search and single point, in our DFT code, 3 runs (162 atoms): 27 to 33 s each on one H100.", "r²SCAN relaxation and single point, in our DFT code, 3 runs (162 atoms): 166 to 477 s each on 8 vCPUs (AMD EPYC, Intel Xeon).", "HSE06 relaxation and single point, in our DFT code, 3 runs (162 atoms): 22 to 26 s each on one H100.", "the whole cell's rough r²SCAN force constants, by finite differences, in our DFT code, 4 runs (162 atoms): 171 to 183 s each on one H100."]}